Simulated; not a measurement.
{"property": "segregation of a dopant, solute or vacancy to a planar fault", "host": "AlN", "host_structure": "wurtzite", "fault": "I2 stacking fault on (0 0 0 1)", "guest": "Si on a site of N, at a charge of −1", "series": ["Guests on sites of N at the I2 stacking fault on (0 0 0 1) in wurtzite AlN"], "definition": "A segregation energy is that of the cell with the guest at a site, less that with it at the reference, 12.2 Å from the fault's middle. A negative one means that the fault binds the guest. The cell has a uniform background of opposite charge, and no free carriers. The record is for this charge alone, which needn't be the stable one. The fault is polar: in r²SCAN an electron's potential energy steps by −0.576 eV across it, as the height rises towards the cation face. So a negative guest lies 0.576 eV higher anywhere below the fault, until free carriers screen the step. Its energies are shifted to count from the crystal on the other side, with the repeated cell's own field taken out. Every method takes r²SCAN's step, so they agree more than they otherwise would.", "method": "r²SCAN, with plane waves and PAW, in a fixed periodic cell of 240 sites, in which the faults lie 25 Å apart and the guest 10.8 Å from its images. The learned potential PET-MAD, which knows no charge, relaxed 24 starts, with the guest or its neighbours pushed off each site. r²SCAN relaxed every atom, from each ideal site and from a form off it, shaken and without symmetry. The plane waves faded out smoothly about a cutoff of 510 eV, with Gaussian smearing of 0.01 eV, and energies are taken to zero width. The k-mesh was 2×2×1, shifted off Γ. The DFT code's search for lower electronic states ran on each final structure, and included magnetic ones. HSE06 and PBEsol repeated the main sites as single points on r²SCAN's structures, at 480 and 480 eV. The structures were scaled by 1.002 for PBEsol, which brings the pure host to that functional's own volume. There is no spin–orbit coupling, and no vibration or temperature. Neighbours are listed out to 2.30 Å, or to 1.22 times the nearest one's distance if that is more.", "known_errors": "No segregation energy has been checked against a measurement. Wider or longer cells moved ten guests' energies by 0.003 eV (3%) on average, and at most by 0.019. A search with about three times the starts, and harder shakes, changed one of 32 cases drawn at random by over 0.01 eV: an interstitial H, by 0.08. None of those guests had a lone pair.", "segregation_energy_on_the_site_nearest_the_fault's_middle_eV": {"r2SCAN": -0.032, "HSE06": -0.057, "PBEsol": -0.025}, "agreement": "The methods agree on the sign. They span 0.032, or 84% of their mean size.", "lowest_site_near_the_fault": {"height_ang": 2.21, "segregation_energy_eV": {"r2SCAN": -0.194, "HSE06": -0.199, "PBEsol": -0.168}}, "sites": [{"height_ang": -0.31, "segregation_energy_eV": {"r2SCAN": -0.032, "HSE06": -0.057, "PBEsol": -0.025}, "r2SCAN": {"without_the_guest": {"stacking": "cubic", "neighbours_ang": "3 Al at 1.894, 1 Al at 1.909", "bader_charge_e": -2.49}, "neighbours_ang": "3 Al at 2.194, 1 Al at 2.224", "move_off_the_site_ang": 0.01, "bader_charge_e": -2.78, "gap_on_a_mesh_that_misses_the_band_edges_eV": 2.43}}, {"height_ang": 2.21, "segregation_energy_eV": {"r2SCAN": -0.194, "HSE06": -0.199, "PBEsol": -0.168}, "r2SCAN": {"without_the_guest": {"stacking": "cubic", "neighbours_ang": "3 Al at 1.894, 1 Al at 1.908", "bader_charge_e": -2.5}, "neighbours_ang": "3 Al at 2.195, 1 Al at 2.211", "move_off_the_site_ang": 0.02, "bader_charge_e": -2.83, "gap_on_a_mesh_that_misses_the_band_edges_eV": 2.71}}, {"height_ang": -2.81, "segregation_energy_eV": {"r2SCAN": 0.457}, "r2SCAN": {"without_the_guest": {"stacking": "hexagonal", "neighbours_ang": "3 Al at 1.890, 1 Al at 1.896", "bader_charge_e": -2.5}, "neighbours_ang": "3 Al at 2.190, 1 Al at 2.230", "move_off_the_site_ang": 0.02, "bader_charge_e": -2.78, "gap_on_a_mesh_that_misses_the_band_edges_eV": 2.28}}, {"height_ang": 4.71, "segregation_energy_eV": {"r2SCAN": 0.015}, "r2SCAN": {"without_the_guest": {"stacking": "hexagonal", "neighbours_ang": "3 Al at 1.890, 1 Al at 1.896", "bader_charge_e": -2.5}, "neighbours_ang": "3 Al at 2.191, 1 Al at 2.217", "move_off_the_site_ang": 0.04, "bader_charge_e": -2.84, "gap_on_a_mesh_that_misses_the_band_edges_eV": 2.73}}, {"height_ang": -10.29, "segregation_energy_eV": {"r2SCAN": 0.578}, "r2SCAN": {"without_the_guest": {"stacking": "hexagonal", "neighbours_ang": "3 Al at 1.890, 1 Al at 1.896", "bader_charge_e": -2.5}, "neighbours_ang": "3 Al at 2.191, 1 Al at 2.226", "move_off_the_site_ang": 0.02, "bader_charge_e": -2.83, "gap_on_a_mesh_that_misses_the_band_edges_eV": 2.28}}, {"height_ang": 12.18, "role": "the reference", "stands_at_eV": 0.0, "r2SCAN": {"without_the_guest": {"stacking": "hexagonal", "neighbours_ang": "3 Al at 1.890, 1 Al at 1.896", "bader_charge_e": -2.5}, "neighbours_ang": "3 Al at 2.191, 1 Al at 2.227", "move_off_the_site_ang": 0.02, "bader_charge_e": -2.83, "gap_on_a_mesh_that_misses_the_band_edges_eV": 2.35}}], "clean_fault_r2SCAN": {"energy_mJ_per_m2": 210, "expansion_along_the_normal_ang": 0.069, "volume_for_each_site_ang3": 10.44}, "perfect_crystal_r2SCAN": {"space_group": "P6_3mc (186)", "unstrained_cell_to_which_the_indices_refer": {"a_ang": 3.107, "b_ang": 3.107, "c_ang": 4.979, "alpha": 90.0, "beta": 90.0, "gamma": 120.0}, "bulk_modulus_at_fixed_shape_and_sites_GPa": 211, "unstrained_gap_eV": 4.91}, "structures_r2SCAN": {"about": "The atoms are those nearest the guest, in Å from it, with z along the fault's normal.", "cell_ang": [[9.321, -5.382, 0.0], [0.0, 10.763, 0.0], [-1.554, -0.897, 24.964]], "at_a_height_of_-0.31_ang": ["Si 0.000 0.000 0.000", "Al 1.791 1.034 0.732", "Al 0.000 -2.069 0.732", "Al -1.792 1.034 0.732", "Al 0.000 0.000 -2.224", "N 1.618 -0.934 -2.605", "N -1.618 -0.934 -2.605", "N 0.000 1.868 -2.605", "N 3.227 0.016 0.024", "N 1.600 -2.803 0.024", "N 1.628 2.787 0.024", "N -1.600 -2.803 0.024", "N -3.228 0.016 0.024", "N -1.628 2.787 0.024", "N 1.628 0.940 2.654", "N 0.000 -1.880 2.654", "N -1.628 0.940 2.654"], "at_the_reference": ["Si 0.000 0.000 0.000", "Al -1.797 1.037 0.706", "Al 0.000 -2.075 0.706", "Al 1.797 1.038 0.706", "Al 0.000 0.000 -2.227", "Al 0.000 0.000 2.920", "N -1.643 0.948 2.597", "N 0.000 -1.897 2.597", "N 1.643 0.948 2.597", "N 1.613 0.931 -2.632", "N 3.224 0.027 -0.003", "N 0.000 -1.862 -2.632", "N -1.589 -2.806 -0.003", "N 1.589 -2.806 -0.003", "N -1.613 0.931 -2.632", "N -3.224 0.027 -0.003", "N 1.636 2.779 -0.003", "N -1.635 2.779 -0.003"]}, "run_times": ["r²SCAN relaxation of the perfect crystal, in the DFT code (4 atoms): 10 s on 8 vCPUs (AMD EPYC).", "r²SCAN relaxation of a fault, with single points of it and of the perfect crystal, in the DFT code, 2 runs (20 to 40 atoms): 39 to 118 s each on 16 vCPUs (AMD EPYC).", "a search of a guest's sites and forms on the learned potential PET-MAD (240 atoms): 278 s on 16 vCPUs (AMD EPYC).", "r²SCAN runs of the wide cell without a guest, in the DFT code, 2 runs (240 atoms): 21 to 79 s each on 16 vCPUs (AMD EPYC).", "r²SCAN relaxation and single point of a guest at one site, in the DFT code, 12 runs (240 atoms): 188 to 576 s each on 16 vCPUs (AMD EPYC, Intel Xeon).", "HSE06 single points on r²SCAN's structures, in the DFT code (240 atoms): 46 s on one H100.", "PBEsol search for the perfect crystal's volume, in the DFT code (4 atoms): 4 s on 8 vCPUs (AMD EPYC).", "PBEsol single points on r²SCAN's structures, in the DFT code, 3 runs (240 atoms): 60 to 116 s each on 16 vCPUs (AMD EPYC, Intel Xeon, Intel Xeon 6975P-C)."]}